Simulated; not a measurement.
{"film": "amorphous In–Ga–Zn oxide (In:Ga:Zn = 1:2:1)", "defect": "an added N₂ molecule", "method": "Plane-wave PAW DFT in our DFT code, at the one k-point (¼, ¼, ¼) and at the film's own fixed lattice. r²SCAN found the structures, with the middle of a smooth cutoff at 330 eV in the searches and then at 540 eV. HSE06, DD-PBE0 and HISS are single points at those structures, at 510 eV. DD-PBE0 has 1/ε∞ = 0.287 of exact exchange, by the film's calculated ε∞, and HISS is a double range-separated hybrid. An even number of electrons was relaxed without spin, and then tested for a lower magnetic state in r²SCAN, but not in the hybrids. \"HSE06, relaxed\" is no single point, but has each structure converged again in HSE06. At each charge DFT relaxed starting structures about the site. Where a first round of those gave a form of the wanted sort, with an even number of electrons, a learned potential proposed more. The lowest form of that sort was taken, which needn't be the lowest in the cell. Where hops were searched, it then settled, step by step, into any lower minimum that it reaches with its charge kept, either over less than 0.2 eV or, if that minimum is no hop away, by a way no higher than its lowest hop. The film wasn't annealed about it. Only whole, neutral N₂ was searched. The first starts lay within about 3.5 Å of the chosen O, and were followed wherever they relaxed to. No dispersion correction was added, which would lower a molecule's energy in the film. Its turning and rattling are treated as harmonic vibrations, which is crude in a wide void. A hop moves the defect by over 1.5 Å, or changes which anions are bonded to each other. It keeps its charge all the way, and in r²SCAN has a barrier back of at least 0.15 eV. Ways on which the charge leaves for a band weren't aimed at, and don't count. A hop may only cross the void that it's in, and leaving that can take several times as much, so the lowest doesn't show how mobile it is. It starts beside its cell's widest void, so the barriers to leaving that are probably higher than those between narrower places. A hop's barrier is r²SCAN's highest saddle over the start, with no zero-point energy or correction for images. Where it has several, those within 0.1 eV of that one were tested too, and some lower ones, as where its prefactor is large. Its rate adds the waiting time over any of them that lengthens the wait by a quarter or more in some method. An untested one may still be the slowest. A rate is along that one way, and counts no time in any minimum but the start. A hop's end may fall further. A single hop may be undone, so these aren't the activation energies of diffusion. Rates are from harmonic transition-state theory with quantum modes and no thermal expansion, times Skodje and Truhlar's tunnelling factor for a parabolic barrier. A prefactor is one saddle's rate divided by exp(−barrier/kT), so it includes the zero-point energy, which the barrier leaves out. Every method's rate has r²SCAN's prefactor, in which any other mode within 15 cm⁻¹ of zero counts as 15. A hop is a site's lowest of its sort in r²SCAN, even where the defect would sooner ionise. A site has no value where none of that sort was converged, and may have none where its search suggests a lower one, so those that have one needn't be typical. Nor has it one in a method in which the hop is shallow, with a filled level at its start or a counted saddle over the conduction edge or within 0.3 eV of it. Of a site's hops that end with the same sort of bonds among anions, only the lowest counts, and none does where a lower way was left unjoined. Two sites that lead to one form and hop count once. Each quantity is over the sites that have it in all the methods shown, if there are at least four, and a method that lacks over a fifth of its sites isn't shown. Any groups are by the metals about the defect's anion at the start.", "film's_making": "The film is modelled by 8 cubic, periodic and stoichiometric cells of 171 atoms, with no surface and no hydrogen of their own. A learned potential cooled each from a melt, at 10 K/ps from 1,900 to 700 K, at no pressure. r²SCAN relaxed the cells to zero pressure, though a cube keeps a shear stress of about 1 GPa, and aged them: it put a vacancy (neutral, and +2) or a proton at each O, or a hydride beside each metal atom, relaxed, undid that and relaxed again, and kept any form that was over 0.04 eV lower with no O–O or metal–metal bond. A wider search can still find lower ones. A sputtered or ALD film isn't made so, and its structure may differ.", "known_errors": {"hops": "At 14 sites of seven such defects in two compositions, r²SCAN's search was repeated with about twice the starts and paths. Two, of F and Cl in an O's place, found lower starts and hadn't ended. Of the others' 14 lowest barriers, eight stayed within 0.05 eV, and six fell, by 3 to 23%, so a lower hop is often missed. Converged again in cells four times as large, in r²SCAN at the lower cutoff, 13 barriers moved by 0.06 eV (root mean square; 4% of their mean), and one of them by about 20%. Another, which moves 26 atoms, didn't converge there. At the same structures, 94 r²SCAN barriers, none of them O₂'s, differed in VASP by 0.05 eV (root mean square; 4% of their mean), and the oxide ion's by 9%. Against the RPA at the same structures, 131 barriers of F, Cl, N₂ and the oxide ion differed by 8% in r²SCAN, 4% in HSE06, 5% in DD-PBE0 and 14% in HISS (root mean squares, over their mean of 1.3 eV). These defects' prefactors weren't tested, and nor was the harmonic approximation."}, "lab_check": {"hops": "We know of no measured barrier or rate that is surely this defect's, so these values are unchecked."}, "density_g/cm³": 5.66, "sites": "8 in 8 cells, each an O that was chosen beside its cell's widest void", "of_which_are_in_a_lower_form_of_their_cell,_to_which_the_defect_led,_and_needn't_be_typical": 1, "sites_at_which_a_hop_was_found,_by_charge": {"0": 8}, "the barrier of the lowest hop found at charge 0 (N₂ moves to another place), in eV": {"sites": 7, "mean": {"r²SCAN": 2.06, "HSE06": 2.14, "DD-PBE0": 2.14, "HISS": 2.21, "HSE06, relaxed": 2.14}, "standard_deviation": {"r²SCAN": 0.85, "HSE06": 0.91, "DD-PBE0": 0.93, "HISS": 1.01, "HSE06, relaxed": 0.9}, "least": {"r²SCAN": 0.89, "HSE06": 0.91, "DD-PBE0": 0.93, "HISS": 0.95, "HSE06, relaxed": 0.91}, "most": {"r²SCAN": 3.09, "HSE06": 3.29, "DD-PBE0": 3.38, "HISS": 3.68, "HSE06, relaxed": 3.27}}, "log10 of the rate per second of the lowest hop found at charge 0 (N₂ moves to another place), at 100 °C": {"sites": 7, "mean": {"r²SCAN": -15.3, "HSE06": -16.4, "DD-PBE0": -16.5, "HISS": -17.4, "HSE06, relaxed": -16.4}, "standard_deviation": {"r²SCAN": 11.2, "HSE06": 11.9, "DD-PBE0": 12.1, "HISS": 13.2, "HSE06, relaxed": 11.8}}, "log10 of the rate per second of the lowest hop found at charge 0 (N₂ moves to another place), at 250 °C": {"sites": 7, "mean": {"r²SCAN": -7.4, "HSE06": -8.1, "DD-PBE0": -8.2, "HISS": -8.8, "HSE06, relaxed": -8.2}, "standard_deviation": {"r²SCAN": 7.9, "HSE06": 8.4, "DD-PBE0": 8.6, "HISS": 9.3, "HSE06, relaxed": 8.4}}, "log10 of the rate per second of the lowest hop found at charge 0 (N₂ moves to another place), at 400 °C": {"sites": 7, "mean": {"r²SCAN": -3.0, "HSE06": -3.6, "DD-PBE0": -3.6, "HISS": -4.1, "HSE06, relaxed": -3.6}, "standard_deviation": {"r²SCAN": 6.1, "HSE06": 6.5, "DD-PBE0": 6.6, "HISS": 7.2, "HSE06, relaxed": 6.5}}}